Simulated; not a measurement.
{"property": "wetting of a surface by a metal: the energies of its first pseudomorphic layers", "metal": "Pt", "substrate": "Pd(111)", "series": ["Whole layers on Pd(111), by the metal", "Whole layers of Pt, by the substrate"], "slab": "The slab was cut from the bulk crystal, and its lowest 2 atoms are held. Its cell has 8 atoms.", "method": "Plane-wave PAW DFT, with a dipole correction, a 17×17 k-mesh and 0.15 eV of Gaussian smearing, from which the energies are extrapolated to none. r²SCAN+rVV10 (cutoff 570 eV) chose the structures. PBEsol (420 eV), rev-vdW-DF2 (420 eV) and RPBE (420 eV) relaxed those again wherever they give a value, with no wider search. Each of these has its own lattice constant. In the DFT code each final energy had a search for lower electronic states with collinear spins, which doesn't try every magnetic order. There is no spin–orbit, zero-point or thermal term, and no vibrations were calculated. The free atom is in each method's lowest state, which needn't be the real atom's.", "search": "Each layer has one atom in the face's smallest cell. It was relaxed from each deep hollow of the best stack so far. Each method then relaxed the best again from a shifted start with no symmetry, while the other places may be saddles. The buried layer began as the first, with its atom and the substrate's top one swapped. The face's smallest cell allows nothing with a longer period, such as a slightly denser or looser layer, a dislocation, a ripple, or an alloy or antiferromagnetic order within a layer, any of which could lie lower. The clean face is unreconstructed too, which favours wetting where the real one reconstructs.", "definitions": "A layer's energy is the best stack's with it less the best without it, for each atom, over the unstrained bulk metal. If the first is negative, a whole layer is lower than large islands on this bare surface, so the metal wets it in equilibrium. If it's positive, this pseudomorphic layer alone doesn't wet.", "known_errors": "This method missed our own mark against measurements. In r²SCAN+rVV10 the first layer's sign gave the observed growth in 29 of 35 pairs, and wrongly said 'wets' in 1 and 'does not wet' in 5, while guessing that metals alone are wetted gets 29. Most of the latter misses are cobalt's. Real growth needn't be in equilibrium, and no nitride or carbide was among those pairs. On twelve of their own faces, metals' layers, which should be zero, were within 0.04 eV of it (about 1% of their cohesive energies). The smallest cell can hold a layer that isn't stable. Growing a stack layer by layer can miss a lower one. ", "doubts": ["Some of these results are doubtful; see the notes after them."], "layers'_energies_over_the_bulk_metal_eV": {"layer 1": {"r²SCAN+rVV10": -0.03, "PBEsol": -0.03, "rev-vdW-DF2": -0.02, "RPBE": 0.0}, "layer 2": {"r²SCAN+rVV10": 0.07, "PBEsol": 0.03, "rev-vdW-DF2": 0.04, "RPBE": 0.05}, "layer 3": {"r²SCAN+rVV10": 0.0, "PBEsol": 0.0, "rev-vdW-DF2": -0.01, "RPBE": -0.01}}, "agreement_on_the_sign": {"layer 1": "too close to tell, as a value is within 0.04 eV of zero", "layer 2": "too close to tell, as a value is within 0.04 eV of zero", "layer 3": "too close to tell, as a value is within 0.04 eV of zero"}, "first_layer's_change_of_the_surface_energy_J_per_m2": {"r²SCAN+rVV10": -0.07, "PBEsol": -0.09, "rev-vdW-DF2": -0.04, "RPBE": 0.0}, "first_layer's_binding_against_free_atoms_eV": {"r²SCAN+rVV10": 6.14, "PBEsol": 6.45, "rev-vdW-DF2": 5.92, "RPBE": 4.83}, "first_layer_buried_under_the_substrate's_top_layer_over_lying_on_it_eV": {"r²SCAN+rVV10": 0.01, "PBEsol": -0.01, "rev-vdW-DF2": -0.02, "RPBE": -0.02}, "free_atom's_unpaired_electrons": {"r²SCAN+rVV10": 2.0, "PBEsol": 2.0, "rev-vdW-DF2": 2.0, "RPBE": 2.0}, "bulk_metal_cohesive_energy_eV": {"r²SCAN+rVV10": 6.11, "PBEsol": 6.41, "rev-vdW-DF2": 5.9, "RPBE": 4.83}, "in_r²SCAN+rVV10": {"surface_cell_ang": [[2.751, 0.0], [1.375, 2.382]], "bulk_metal": "fcc, with a = 3.926 Å", "principal_strains_of_the_layers_percent": {"against its own fcc (111)": [-0.9, -0.9]}, "clean_slab": {"work_function_eV": 5.26}, "with 1 layer": {"neighbours_beneath_from_the_first_layer_up": ["3 Pd at 2.78 Å, and straight above Pd at a depth of 6.77 Å"], "top_layer's_other_places_over_this_one_eV": {"3 Pd at 2.80 Å, and straight above Pd at a depth of 4.55 Å": 0.04}, "bader_charges_from_the_first_layer_up_e": [-0.1], "Hirshfeld_moments_from_the_first_layer_up_muB": [0.33], "top_layer's_d_band_centre_within_-10_to_8_eV_of_the_Fermi_level_eV": -2.3, "work_function_eV": 5.8, "atoms_ang": ["Pd 1.376 0.794 2.000", "Pd 2.751 1.588 4.246", "Pd 0.000 0.000 6.486", "Pd 1.375 0.794 8.736", "Pd 2.750 1.589 10.989", "Pd -0.001 0.001 13.242", "Pd 1.374 0.795 15.490", "Pd 2.750 1.589 17.726", "Pt 4.125 2.383 20.011"]}, "with 2 layers": {"neighbours_beneath_from_the_first_layer_up": ["3 Pd at 2.76 Å, and straight above Pd at a depth of 6.75 Å", "3 Pt at 2.81 Å, and straight above Pd at a depth of 6.82 Å"], "top_layer's_other_places_over_this_one_eV": {"3 Pt at 2.82 Å, and straight above Pd at a depth of 4.61 Å": 0.04}, "bader_charges_from_the_first_layer_up_e": [-0.01, -0.05], "Hirshfeld_moments_from_the_first_layer_up_muB": [0.3, 0.2], "top_layer's_d_band_centre_within_-10_to_8_eV_of_the_Fermi_level_eV": -2.37, "work_function_eV": 5.85, "atoms_ang": ["Pd 1.376 0.794 2.000", "Pd 2.751 1.588 4.246", "Pd 0.000 0.000 6.486", "Pd 1.375 0.794 8.735", "Pd 2.750 1.588 10.986", "Pd -0.001 0.000 13.238", "Pd 1.374 0.795 15.490", "Pd 2.749 1.589 17.730", "Pt 4.124 2.384 19.987", "Pt 5.499 3.178 22.306"]}, "with 3 layers": {"neighbours_beneath_from_the_first_layer_up": ["3 Pd at 2.76 Å, and straight above Pd at a depth of 6.76 Å", "3 Pt at 2.79 Å, and straight above Pd at a depth of 6.80 Å", "3 Pt at 2.80 Å, and straight above Pd at a depth of 6.86 Å"], "top_layer's_other_places_over_this_one_eV": {"1 Pt at 2.82 Å and 2 Pt at 2.83 Å, and straight above Pt at a depth of 4.64 Å": 0.06}, "bader_charges_from_the_first_layer_up_e": [-0.04, 0.05, -0.05], "Hirshfeld_moments_from_the_first_layer_up_muB": [0.29, 0.24, 0.18], "top_layer's_d_band_centre_within_-10_to_8_eV_of_the_Fermi_level_eV": -2.38, "work_function_eV": 5.85, "atoms_ang": ["Pd 1.376 0.794 2.000", "Pd 2.751 1.588 4.246", "Pd 0.000 0.001 6.486", "Pd 1.375 0.796 8.736", "Pd 2.750 1.591 10.987", "Pd -0.001 0.003 13.238", "Pd 1.375 0.798 15.491", "Pd 2.750 1.592 17.736", "Pt 4.125 2.386 19.997", "Pt 5.501 3.180 22.289", "Pt 6.876 3.975 24.600"]}, "with the buried layer": {"top_atoms_ang": ["Pd 0.002 -0.001 13.239", "Pd 1.378 0.793 15.484", "Pt 2.753 1.587 17.752", "Pd 4.129 2.381 20.034"]}}, "notes_on_the_results": {"doubts": ["The program questioned the state or energy of the stack of 1 in RPBE (unconfirmed_state), the stack of 2 in r²SCAN+rVV10 (unconfirmed_state), the stack of 3 in r²SCAN+rVV10 (unconfirmed_state), the stack of 3 in RPBE (unconfirmed_state), the buried layer in r²SCAN+rVV10 (unconfirmed_state), the buried layer in RPBE (unconfirmed_state), the free atom in PBEsol (fractionally_occupied_shell) and the free atom in rev-vdW-DF2 (fractionally_occupied_shell).", "The clean slab is magnetic in r²SCAN+rVV10 and RPBE, which may be an artefact, and the energies there include whatever of that magnetism the metal quenches."]}, "run_times": ["r²SCAN+rVV10 relaxation of a bulk metal in the DFT code, 2 runs (1 atoms): 9 to 10 s each on 8 vCPUs (AMD EPYC).", "r²SCAN+rVV10 relaxation of a clean slab (8 atoms): 162 s on 16 vCPUs (AMD EPYC).", "r²SCAN+rVV10 relaxation of whole layers, with the search for lower states, in the DFT code, 8 runs (9 to 11 atoms): 276 to 995 s each on 8 vCPUs (AMD EPYC).", "r²SCAN+rVV10 relaxation of whole layers from a shifted start, with no symmetry, in the DFT code, 4 runs (9 to 11 atoms): 125 to 280 s each on 8 vCPUs (AMD EPYC).", "PBEsol relaxation of a bulk metal in the DFT code, 2 runs (1 atoms): 7 s each on 8 vCPUs (AMD EPYC).", "PBEsol relaxation of a clean slab (8 atoms): 14 s on 16 vCPUs (AMD EPYC).", "PBEsol relaxation of whole layers, with the search for lower states, in the DFT code, 4 runs (9 to 11 atoms): 152 to 310 s each on 8 vCPUs (AMD EPYC).", "PBEsol relaxation of whole layers from a shifted start, with no symmetry, in the DFT code, 4 runs (9 to 11 atoms): 38 to 76 s each on 8 vCPUs (AMD EPYC).", "rev-vdW-DF2 relaxation of a bulk metal in the DFT code, 2 runs (1 atoms): 9 s each on 8 vCPUs (AMD EPYC).", "rev-vdW-DF2 relaxation of a clean slab (8 atoms): 10 s on 16 vCPUs (AMD EPYC).", "rev-vdW-DF2 relaxation of whole layers, with the search for lower states, in the DFT code, 4 runs (9 to 11 atoms): 219 to 425 s each on 8 vCPUs (AMD EPYC).", "rev-vdW-DF2 relaxation of whole layers from a shifted start, with no symmetry, in the DFT code, 4 runs (9 to 11 atoms): 104 to 272 s each on 8 vCPUs (AMD EPYC).", "RPBE relaxation of a bulk metal in the DFT code, 2 runs (1 atoms): 8 to 12 s each on 8 vCPUs (AMD EPYC).", "RPBE relaxation of a clean slab (8 atoms): 8 s on 16 vCPUs (AMD EPYC).", "RPBE relaxation of whole layers, with the search for lower states, in the DFT code, 4 runs (9 to 11 atoms): 239 to 531 s each on 8 vCPUs (AMD EPYC).", "RPBE relaxation of whole layers from a shifted start, with no symmetry, in the DFT code, 4 runs (9 to 11 atoms): 85 to 212 s each on 8 vCPUs (AMD EPYC).", "r²SCAN+rVV10 single point of a clean slab, with the search for lower states, in the DFT code (8 atoms): 162 s on 16 vCPUs (AMD EPYC).", "r²SCAN+rVV10 states of a free atom in the DFT code (1 atoms): 323 s on 8 vCPUs (AMD EPYC).", "PBEsol single point of a clean slab, with the search for lower states, in the DFT code (8 atoms): 56 s on 16 vCPUs (AMD EPYC).", "PBEsol states of a free atom in the DFT code (1 atoms): 16 s on 8 vCPUs (AMD EPYC).", "rev-vdW-DF2 single point of a clean slab, with the search for lower states, in the DFT code (8 atoms): 54 s on 16 vCPUs (AMD EPYC).", "rev-vdW-DF2 states of a free atom in the DFT code (1 atoms): 41 s on 8 vCPUs (AMD EPYC).", "RPBE single point of a clean slab, with the search for lower states, in the DFT code (8 atoms): 65 s on 16 vCPUs (AMD EPYC).", "RPBE states of a free atom in the DFT code (1 atoms): 24 s on 8 vCPUs (AMD EPYC)."]}